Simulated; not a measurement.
{"material": "Fd-3m LaPt₂(111) on Fm-3m Li₂O(111)", "family": "metals on semiconductors and insulators", "design": {"substrate": "Li2O", "film": "LaPt2", "fit": 1}, "method": "One abrupt interface between two stoichiometric slabs in vacuum, at 0 K, with the film strained to the substrate. Indices are on the axes of each space group's standard setting. Each crystal was relaxed beforehand in r²SCAN+rVV10 in VASP. The learned potential PET-MAD ranked its faces and endings, and with D3 chose the arrangement, and but for magnetic metals and some other magnets set the film's thinning and inner displacements and each slab's far face, which DFT holds as they are. r²SCAN+rVV10 in our DFT code (PAW, 480 eV, dipole correction) relaxed up to 6 Å on each side of the interface, and the same atoms of each slab alone, for up to three pairs of endings. The values are those of the pair with the highest work of separation less the cost of its two cuts, which is the potential's less what the bare slabs gain in DFT. Band edges are those of the unstrained bulk crystals in HSE06, plus any spin–orbit shift from r²SCAN in VASP, lined up by the atoms' potentials in each slab's middle, and followed to the interface along any field there.", "check_against_measurements": {"summary": "The barriers were compared with published measurements on 249 pairs, whatever face was measured and with a pair's two barriers related by its measured gap, and were 0.45 eV off for electrons and 0.53 for holes (root mean square), with the largest misses on wide gaps. Their differences between two substrates under one metal beat predicting none, though for electrons only narrowly without the gaps of over 5 eV, but those between two metals on one substrate didn't: they were 0.44 eV off against 0.38, though 70% of those measured at 0.2 eV or more had the right sign. The works were compared with those of 62 pairs, mostly from liquid drops on ceramics or glass and then raised by 28% (the median by which the solid metals' calculated surface energies exceed their liquids' measured surface tensions), and were 0.76 J/m² too high on average, most of all on nitrides, SiC and diamond, and their differences were worse than predicting none (1.04 against 0.54 J/m²). The dipole is unchecked. Where two metals' barriers were calculated to differ by 0.65 eV or more, the measured difference was typically a third of that, so a ranking of metals is the calculation's, and may not hold in real contacts. The 25 electron barriers that were calculated at 0.6 eV or less, with 1.5 eV or more for holes, were 0.5 eV too low on average. About a fifth of the library was added after this comparison: most of its magnets, ordered alloys and semimetals, every crystal of over 24 atoms, and those with Pr, Nd or a noble gas. Eleven electron barriers with those metals, seven of them Cr's, were then 0.77 eV off, or 0.43 without Cr on BN, which was 2.2 eV too low. Three more were stopped unfinished.", "properties": {"electron barrier": {"bar": "missed, with an error in a change of substrate of 0.63 eV, against a bar of 0.40 and 1.31 for predicting no change", "least_change_taken_as_resolved": "0.65 eV"}, "hole barrier": {"bar": "missed, with an error in a change of substrate of 0.80 eV, against a bar of 0.40 and 1.71 for predicting no change", "least_change_taken_as_resolved": "0.8 eV"}}, "failed": {"a barrier's change between two metals on one substrate": "an error of 0.44 eV, against a bar of 0.40 and 0.38 for predicting no change", "work of separation": "an error in a change of 1.04 J/m², against a bar of 0.45 and 0.54 for predicting no change"}}, "known_limit": "Against measurements of liquid metals on crystals with a gap, this method's works of separation did worse than predicting no change. They are those of ideal, clean faces, and can be many times the measured ones, above all on diamond, SiC and nitrides. Our DFT code often warns that a k-mesh, which is shifted off Γ, lacks the crystal's symmetry. For 107 bulk crystals with that warning, the HSE06 gaps were within 0.1 eV of VASP's. Its effect on the slabs is untested.", "warnings": ["Nothing tests how far the two crystals would react in time, or whether this interface could be grown. Other faces, endings or oxygen contents can give very different values."], "caution": "Some of these results are doubtful; see the notes after them.", "substrate": {"formula": "Li2O", "space_group": "Fm-3m", "lattice_lengths_A": [4.565, 4.565, 4.565], "face": "(111)", "cells_in_the_ending": 1, "outer_planes_before_relaxing": "Li, O at 0.7 Å, Li at 1.3 Å, Li at 2.6 Å", "on_the_relaxed_bare_face": "each element's outermost atom lies at a depth of 0.0 Å for Li and 0.6 Å for O", "hse06_gap_eV": 6.67, "r2scan_rvv10_gap_without_spin_orbit_coupling_eV": 5.72, "spin_orbit_coupling_included": false, "bare_ionisation_energy_eV": 4.97, "bare_electron_affinity_eV": -1.69}, "film": {"formula": "LaPt2", "space_group": "Fd-3m", "lattice_lengths_A": [7.801, 7.801, 7.801], "face": "(111)", "cells_in_the_ending": 1, "outer_planes_before_relaxing": "La, Pt₃ at 1.7 Å", "on_the_relaxed_bare_face": "each element's outermost atom lies at a depth of 0.0 Å for La and 1.4 Å for Pt", "note": "The lattice lengths are the unstrained crystal's, and the bare levels the strained film's.", "bare_work_function_eV": 2.37}, "fit": "1 cell of LaPt₂(111) on 3 of Li₂O(111), with [1-10] along [1-21], in 27.1 Å² and 81 atoms; the film is strained by +1.4% and +1.4% in the plane and −1.1% along its normal", "values": {"electron_barrier_eV": 1.52, "hole_barrier_eV": 5.15, "work_of_separation_J_per_m2": 1.24, "shortest_distance_across_A": 2.6, "interface_dipole_eV": 2.55}, "standard_errors": {"electron_barrier_eV": 0.1, "hole_barrier_eV": 0.1, "interface_dipole_eV": 0.1}, "definitions": {"electron_barrier_eV": "The substrate's conduction edge less the Fermi level.", "hole_barrier_eV": "The Fermi level less the substrate's valence edge.", "work_of_separation_J_per_m2": "The energy to part the interface into two relaxed slabs, with the film still strained.", "shortest_distance_across_A": "The shortest distance between an atom of the substrate and one of the film.", "interface_dipole_eV": "How far joining raises the film's levels against the substrate's, from where a common vacuum level puts them.", "standard_errors": "Rough allowances for tied endings, a field in a slab, charge in r²SCAN's bands or a semimetal's gap on the k-mesh. They aren't statistical, and leave out the method's own error."}, "search": ["the learned potential PET-MAD, with D3's dispersion, relaxed 30 placings of 3 pairs of endings, and has a work of separation of 1.94 J/m² for this one", "Li₂O ends, before relaxing and in one cell of its face, in Li, O at 0.7 Å, Li at 1.3 Å, Li at 2.6 Å", "LaPt₂ ends, before relaxing and in one cell of its face, in La, Pt₃ at 1.7 Å"], "other_endings": ["in the same DFT with LaPt₂ ending in Pt, La at 0.6 Å, Pt₃ at 2.3 Å, which ranks 0.31 J/m² behind: electron barrier 2.52 eV, hole barrier 4.15 eV, dipole +3.05 eV and work of separation 0.94 J/m², with a bare work function of 3.87 eV for LaPt₂ and Pt–O nearest across (its joined cell's furthest atom, of O, moved 0.26 Å; less sure, for a field in a slab)", "in the same DFT with LaPt₂ ending in La, Pt at 0.6 Å, La at 1.1 Å, Pt₃ at 2.8 Å, which ranks 0.36 J/m² behind: electron barrier 2.95 eV, hole barrier 3.71 eV, dipole +2.21 eV and work of separation 0.95 J/m², with a bare work function of 3.47 eV for LaPt₂ and La–O nearest across (its joined cell's furthest atom, of O, moved 0.50 Å)"], "bonding": "shortest distance across 2.60 Å (La–O, the film's atom first); contacts within 1.17 times their covalent radii and 0.7 Å of both atoms' shortest: La–O 11.1 per nm² at 2.60–2.61 Å, Pt–Li 22.2 per nm² at 2.74–2.75 Å, La–Li 36.9 per nm² at 2.78–3.30 Å", "structure": {"cell_A": [[0.0, 5.591, 0.0], [-4.842, -2.795, 0.0], [0.0, 0.0, 44.8]], "symbols": "Li O Li Li O Li Li O Li Li O Li Li O Li Li O Li Li O Li Li O Li Li O Li Li O Li Li O Li Li O Li Li O Li Li O Li Li O Li Li O Li Li O Li Li O Li Li O Li Li O Li Li O Li Pt La Pt Pt Pt La Pt La Pt Pt Pt La Pt La Pt Pt Pt La", "substrate_atoms": 63, "positions_from_the_learned_potential_A": [[-3.23, 1.86, 6.98], [-4.84, 2.79, 7.61], [-1.61, 0.93, 8.27], [-4.84, 2.79, 9.58], [-1.61, 0.93, 10.24], [-3.23, 1.86, 10.89], [-1.61, 0.93, 12.19], [-3.23, 1.86, 12.85], [0.0, 5.59, 13.51], [-3.23, 1.86, 14.83], [0.0, 0.0, 15.49], [-1.61, 0.93, 16.14], [0.0, 0.0, 17.46], [-1.61, 0.93, 18.12], [-3.23, 1.86, 18.78], [-1.61, 0.93, 20.01], [-3.19, 1.84, 20.79], [-4.79, 2.77, 21.35], [-3.41, 1.97, 22.83], [-3.1, 0.07, 23.33], [-1.62, 0.94, 22.37], [-4.84, -0.93, 6.98], [-1.61, 2.79, 7.61], [-3.22, 3.73, 8.27], [-1.61, 2.79, 9.58], [-3.22, 3.73, 10.24], [-4.84, -0.93, 10.89], [-3.23, 3.73, 12.19], [-0.0, 1.86, 12.85], [-1.61, 2.8, 13.51], [-0.0, 1.86, 14.83], [-1.61, 2.8, 15.49], [-3.23, 3.73, 16.14], [-1.61, 2.8, 17.46], [-3.23, -1.86, 18.12], [-0.0, 1.86, 18.78], [-3.23, -1.86, 20.05], [-0.04, 1.84, 20.79], [-1.62, 2.86, 21.34], [-4.67, -0.83, 22.82], [-0.13, 0.08, 23.32], [-3.22, -1.86, 24.53], [-1.61, 4.66, 6.98], [-3.23, -0.0, 7.61], [-4.84, 0.93, 8.27], [-3.23, -0.0, 9.58], [-4.84, 0.93, 10.24], [-1.61, 4.66, 10.89], [-0.0, 3.73, 12.19], [-1.61, 4.66, 12.85], [-3.23, -0.0, 13.51], [-1.61, 4.66, 14.83], [-3.23, -0.0, 15.49], [-0.0, 3.73, 16.14], [-3.23, -0.0, 17.46], [-0.0, 3.73, 18.12], [-1.61, 4.66, 18.78], [-0.0, 3.73, 20.05], [-1.62, -0.89, 20.79], [-3.28, -0.03, 21.34], [-1.61, 4.46, 22.82], [-1.62, 2.65, 23.33], [-4.84, 0.93, 24.53], [-4.81, 0.95, 37.82], [-3.22, -1.85, 37.5], [-0.79, 5.13, 35.63], [-3.22, 0.92, 35.63], [-0.81, 2.34, 35.63], [-3.22, 3.73, 34.01], [-1.61, 0.93, 33.44], [-4.84, 0.93, 32.9], [-2.41, 2.33, 31.24], [-4.83, -1.86, 31.24], [-2.41, -0.47, 31.23], [-4.83, 0.93, 29.56], [-3.22, 3.72, 29.02], [-1.61, 0.93, 28.48], [-4.09, -0.48, 26.81], [-1.59, 3.79, 26.81], [-3.98, 2.28, 26.81], [-1.61, 0.93, 25.14]], "relaxed_positions_A": [[-3.23, 1.86, 6.98], [-4.84, 2.79, 7.61], [-1.61, 0.93, 8.27], [-4.84, 2.79, 9.58], [-1.61, 0.93, 10.24], [-3.23, 1.86, 10.89], [-1.61, 0.93, 12.19], [-3.23, 1.86, 12.85], [0.0, 5.59, 13.51], [-3.23, 1.86, 14.83], [0.0, 0.0, 15.49], [-1.61, 0.93, 16.14], [0.0, 0.0, 17.46], [-1.61, 0.93, 18.12], [-3.23, 1.86, 18.78], [-1.61, 0.93, 20.06], [-3.2, 1.85, 20.77], [-4.79, 2.77, 21.4], [-3.4, 1.97, 22.94], [-3.09, 0.08, 23.35], [-1.61, 0.93, 22.54], [-4.84, -0.93, 6.98], [-1.61, 2.79, 7.61], [-3.22, 3.73, 8.27], [-1.61, 2.79, 9.58], [-3.22, 3.73, 10.24], [-4.84, -0.93, 10.89], [-3.23, 3.73, 12.19], [0.0, 1.86, 12.85], [-1.61, 2.8, 13.51], [0.0, 1.86, 14.83], [-1.61, 2.8, 15.49], [-3.23, 3.73, 16.14], [-1.61, 2.8, 17.46], [-3.23, -1.86, 18.12], [0.0, 1.86, 18.78], [-3.23, -1.86, 20.1], [-0.02, 1.85, 20.77], [-1.61, 2.85, 21.4], [-4.66, -0.83, 22.94], [-0.13, 0.08, 23.35], [-3.23, -1.87, 24.68], [-1.61, 4.66, 6.98], [-3.23, -0.0, 7.61], [-4.84, 0.93, 8.27], [-3.23, -0.0, 9.58], [-4.84, 0.93, 10.24], [-1.61, 4.66, 10.89], [0.0, 3.73, 12.19], [-1.61, 4.66, 12.85], [-3.23, 0.0, 13.51], [-1.61, 4.66, 14.83], [-3.23, 0.0, 15.49], [0.0, 3.73, 16.14], [-3.23, 0.0, 17.46], [0.0, 3.73, 18.12], [-1.61, 4.66, 18.78], [0.0, 3.73, 20.09], [-1.61, -0.9, 20.77], [-3.27, -0.03, 21.4], [-1.62, 4.45, 22.94], [-1.61, 2.64, 23.35], [-4.85, 0.93, 24.64], [-4.84, 0.94, 37.91], [-3.25, -1.86, 37.59], [-0.81, 5.12, 35.73], [-3.24, 0.91, 35.72], [-0.83, 2.33, 35.73], [-3.25, 3.72, 34.11], [-1.63, 0.92, 33.54], [-4.86, 0.92, 33.0], [-2.43, 2.32, 31.33], [-4.86, -1.87, 31.33], [-2.43, -0.48, 31.33], [-4.85, 0.93, 29.67], [-3.24, 3.72, 29.1], [-1.63, 0.92, 28.62], [-4.05, -0.45, 26.88], [-1.61, 3.73, 26.88], [-4.05, 2.32, 26.89], [-1.62, 0.93, 25.32]], "largest_force_eV_per_A": 0.07}, "notes_on_the_results": {"warnings": ["The slab of Li₂O carries a field, by which its levels are put 0.64 eV lower at the interface than in its middle. The values are less sure for that.", "The joined cell has rearranged, moving an atom of Li in Li₂O by 1.5 Å, and another search could end elsewhere."]}, "run_times": ["structure search with the learned potential PET-MAD and D3 (81 atoms): 240 s on 16 vCPUs (AMD EPYC).", "r²SCAN+rVV10 potentials and edges of a bulk crystal in our DFT code (3 atoms): 4 s on 16 vCPUs (AMD EPYC).", "HSE06 band edges of a bulk crystal in our DFT code (3 atoms): 4 s on 16 vCPUs (AMD EPYC).", "r²SCAN+rVV10 relaxation of a slab in our DFT code (81 atoms): 3,521 s on 16 vCPUs (Intel Xeon).", "r²SCAN+rVV10 single point of a slab in our DFT code, 4 runs (18 to 81 atoms): 73 to 1,504 s each on 16 vCPUs (AMD EPYC, Intel Xeon).", "r²SCAN+rVV10 relaxation of a slab in our DFT code, 3 runs (18 to 81 atoms): 31 to 201 s each on 16 vCPUs (AMD EPYC, Intel Xeon).", "r²SCAN+rVV10 single point of a slab in our DFT code, 3 runs (18 to 81 atoms): 69 to 556 s each on 16 vCPUs (Intel Xeon).", "r²SCAN+rVV10 relaxation of a slab in our DFT code, 3 runs (18 to 81 atoms): 67 to 1,947 s each on 16 vCPUs (AMD EPYC, Intel Xeon)."]}